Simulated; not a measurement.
{"formula": "Rb3ScSi2O7", "space_group": "P6_3/mmc", "property": "band gap", "method": {"name": "HSE06, without phonons or spin–orbit coupling, but for the values that name the coupling", "program": "dft", "known_error": "In our tests on crystals other than halides to which it gave 4 to 6 eV, HSE06 missed 14 measured band gaps by 0.4 eV on average, nearly always too narrow, and 28 edges of absorption by as much, either way."}, "values": {"band_gap_eV": 5.48, "gap_type": "direct", "valence_top_at": "Γ", "conduction_bottom_at": "Γ", "least_direct_gap_eV": 5.48, "band_gap_with_spin_orbit_eV": 5.48}, "structure": {"cell": {"a": 5.716, "c": 13.696}, "sites": [["Rb", "2b", 0, 0, 0.25], ["Rb", "4f", "1/3", "2/3", 0.6042], ["Sc", "2a", 0, 0, 0], ["Si", "4f", "1/3", "2/3", 0.1273], ["O", "2c", "1/3", "2/3", 0.25], ["O", "12k", 0.1772, 0.3544, 0.0903]], "relaxed_in": "r²SCAN", "starting_structure": "a guess, made by putting other elements into another crystal's structure, and relaxing or resizing it with learned potentials"}, "ground_state": {"method": "r²SCAN", "program": "dft", "energy_above_hull_meV_per_atom": 0, "band_gap_eV": 4.43, "magnetic_order": "none"}, "notes_on_the_results": {"notes": ["Spin–orbit coupling doesn't change the gap in r²SCAN on this structure, and so is taken not to change HSE06's."]}, "run_times": {"this_property": ["HSE06 single point with band energies (26 atoms, 32 k-points, bands at 2 k-points): 24 s on 16 vCPUs (AMD EPYC).", "r²SCAN+SOC single point with band energies (26 atoms, 32 k-points, with a search for the band edges over many further k-points): 10 s on 16 vCPUs (AMD EPYC).", "Together these used 9.1 vCPU-minutes.", "Of these, the runs added for a study of the band edges with spin–orbit coupling (methods run: r²SCAN+SOC) used 2.7 vCPU-minutes.", "A calculation may also rest on runs that weren't added for it."]}}